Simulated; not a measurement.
{"subject": "a clean grain boundary", "material": "RuAl (CsCl type)", "boundary": "Σ17 (410)[001] symmetric tilt boundary", "method": "Plane-wave PAW DFT in our DFT code, at 0 K, without vibrations or spin–orbit coupling, with r²SCAN from a ferromagnetic start, as it made the boundary magnetic. The cell is a periodic bicrystal of 132 atoms, with two equivalent boundaries about 12 Å apart. r²SCAN relaxed its atoms (to 0.01 eV/Å, from a shaken start in place of the program's test for saddles) and its third vector, with the other two held at r²SCAN's bulk lattice. The boundary's energy is the bicrystal's excess over the perfect crystal, on the same k-points in the plane. The work of separation is the energy to part one boundary into two faces in the same repeat, so it has no plastic work and no larger reconstruction. The faces are as the cut leaves them, and may keep part of the boundary. r²SCAN relaxed the faces on a coarser mesh, and their energy is on the bicrystal's. The values in PBEsol and RPBE are single points on r²SCAN's structures, scaled evenly to each method's own bulk volume. The bicrystal's mesh has 48 k-points, a Gaussian smearing of 0.15 eV is extrapolated to none, and the smooth cutoff's middle is 450 eV in r²SCAN, 450 eV in PBEsol and 450 eV in RPBE. The search for lower electronic states was on for these energies.", "search": "Potentials only proposed the structures. 3,355 trials, many with annealing, varied the grains' slide and the boundary's number of atoms, in repeats of up to 2 coincidence cells, at the crystal's own composition. Most ran on the learned potential NEP89, and the learned potential PET-MAD ranked the best. The first two searches, which were independent, ended on the same energy. r²SCAN relaxed 6 candidates, and this is the lowest that ended soundly, or the simplest within 0.003 J/m² plus 0.7% of it. The cleaved cell is that of another form with the same atoms, whose cut left lower faces than this one's.", "lab_check": "Our energies of conducting compounds' boundaries have no lab check, as we found no usable measurement.", "our_tests": "These are of samples from all our crystals. Of 62 boundaries searched again, about three times as long and from other seeds, 4 fell by 3 to 5% in energy and no other by over 1%. In 30, grains 1.7 times as thick changed the energy by 1.3% on average (at most 6.5%), and the excess volume by 0.03 Å (10% of its mean). Relaxing 13 again, with no symmetry and the program's own tolerances and test for saddles, left 12 within 0.5%, while one grain of the other transformed. On six, VASP's r²SCAN was within 3% of our DFT code's in the work of separation, and in the energy within 4%, or 0.003 J/m² for a twin of 0.02.", "doubts": ["Its work of separation is an upper bound, as a larger repeat or a further search may find a weaker cut.", "Some of these results are doubtful; see the notes after them."], "geometry": {"relation": "The upper grain is the lower one turned by 180° about the boundary's normal.", "disorientation_deg": 28.1, "lower_grain's_directions": {"x": "[001]", "y": "[1-40]"}, "r²SCAN_lattice_constants_A": [2.983, 2.983, 2.983], "in_series": ["symmetric tilt about [001], at 28.1° (the tilt angle, which is 0° on (100))"]}, "boundary_energy_J_m2": {"r²SCAN": 1.446, "PBEsol": 1.477, "RPBE": 1.313}, "work_of_separation_J_m2": {"r²SCAN": 3.63, "PBEsol": 3.94, "RPBE": 3.19}, "agreement": "The methods agree on the sign of the boundary's energy, and span 11% of r²SCAN's value. The methods agree on the sign of the work of separation, and span 21% of r²SCAN's value.", "r²SCAN_plain_faces": {"about": "r²SCAN relaxed the perfect crystal's slab, 14 Å thick or more and in its smallest repeat, at the flat cut on this plane that the potential found weakest. Where the grains' planes differ, it's the mean of their two slabs. The work to those faces is the work of that cleaving less the boundary's energy.", "work_of_cleaving_the_perfect_crystal_J_m2": 5.4, "work_of_separation_to_those_faces_J_m2": 3.95}, "r²SCAN_form": {"about": "A bond joins unlike atoms within 3.23 Å, so any between like atoms go uncounted. An atom is disturbed if its nearest shells, of twelve or more atoms, lie, as a root mean square, over a tenth of the shortest bond from their places in either grain. A hole's radius is the distance from its middle to the nearest nucleus. Counts are for one boundary.", "excess_volume_A3_per_A2": 0.29, "repeat_in_coincidence_cells": 2, "repeat's_area_A2": 73.4, "the_boundary's_plane_is": "no mirror or glide plane", "disturbed_atoms_per_nm2": 38.2, "net_bonds_missing_per_nm2": 16.4, "shortest_distances_A": {"bicrystal": {"Al–Al": 2.63, "Al–Ru": 2.47, "Ru–Ru": 2.66}, "bulk": {"Al–Al": 2.98, "Al–Ru": 2.58, "Ru–Ru": 2.98}}, "roomiest_hole's_radius_A": {"bicrystal": 2.15, "bulk": 1.67}}, "r²SCAN_sites": {"about": "The 12 most disturbed of the boundary's unlike sites, and then the bulk's.", "columns": ["element", "height_over_the_boundary_A", "in_each_repeat", "bonds", "shortest_bond_A", "mean_bond_A", "voronoi_volume_A3", "bader_charge_e", "moment_muB"], "rows": [["Ru", -0.52, 1, 4, 2.98, 3.02, 15.6, 0.0, -1.37], ["Al", -0.51, 1, 10, 2.65, 2.75, 15.5, 1.8, 0.0], ["Al", -0.37, 1, 7, 2.47, 2.57, 13.5, 1.99, 0.0], ["Al", 0.85, 1, 6, 2.47, 2.49, 13.5, 2.01, 0.0], ["Al", -0.37, 1, 6, 2.47, 2.48, 13.4, 2.0, 0.0], ["Al", -1.76, 1, 7, 2.5, 2.61, 14.1, 2.04, 0.0], ["Al", 0.86, 1, 6, 2.47, 2.49, 13.5, 2.0, 0.0], ["Ru", 1.02, 2, 7, 2.5, 2.57, 13.3, -2.14, -0.07], ["Al", -1.78, 1, 6, 2.48, 2.52, 14.1, 2.04, 0.0], ["Al", 2.26, 1, 6, 2.49, 2.53, 14.2, 2.03, 0.0], ["Al", 2.24, 1, 6, 2.49, 2.53, 14.2, 2.04, 0.0], ["Ru", 1.48, 2, 7, 2.49, 2.63, 14.6, -1.76, -0.05], ["Ru", "bulk", null, 8, 2.58, 2.58, 13.3, -2.12, 0.0], ["Al", "bulk", null, 8, 2.58, 2.58, 13.3, 2.12, 0.0]]}, "r²SCAN_other_forms": [{"repeat_in_coincidence_cells": 2, "boundary_energy_J_m2": 1.467, "excess_volume_A3_per_A2": 0.27}, {"repeat_in_coincidence_cells": 2, "boundary_energy_J_m2": 1.52, "excess_volume_A3_per_A2": 0.28}], "r²SCAN_structure": {"about": "The relaxed bicrystal, in Cartesian Å. One boundary lies at z = 12.23, and the other at about 0.", "cell": [[5.966, 0.0, 0.0], [0.0, 12.299, 0.0], [0.0, 0.0, 24.461]], "atoms": ["Al 0.00 1.72 0.85", "Al 2.98 1.71 0.86", "Al 2.98 11.02 1.00", "Al 0.00 11.03 1.01", "Ru 4.46 6.39 1.02", "Ru 1.51 6.39 1.02", "Ru 4.47 3.61 1.48", "Ru 1.49 3.61 1.48", "Al 0.00 8.11 2.24", "Al 2.98 8.14 2.26", "Ru 4.47 0.50 2.40", "Ru 1.49 0.50 2.40", "Al 0.00 5.28 2.80", "Al 2.98 5.28 2.81", "Ru 4.48 10.02 2.96", "Ru 1.48 10.02 2.96", "Al 0.00 2.42 3.41", "Al 2.98 2.40 3.44", "Ru 4.47 7.06 3.94", "Ru 1.49 7.06 3.94", "Al 0.00 11.76 4.20", "Al 2.98 11.76 4.21", "Ru 4.48 4.16 4.55", "Ru 1.49 4.16 4.55", "Al 0.00 8.92 4.89", "Al 2.98 8.93 4.89", "Ru 4.48 1.31 5.23", "Ru 1.49 1.31 5.23", "Al 2.98 5.93 5.71", "Al 0.00 5.93 5.71", "Ru 4.48 10.68 5.98", "Ru 1.49 10.68 5.98", "Al 2.98 3.08 6.37", "Al 0.00 3.09 6.37", "Ru 4.48 7.79 6.72", "Ru 1.49 7.79 6.72", "Al 2.98 0.24 7.02", "Al 0.00 0.23 7.02", "Ru 4.47 4.87 7.51", "Ru 1.50 4.87 7.51", "Al 2.98 9.56 7.78", "Al 0.00 9.55 7.81", "Ru 4.48 2.00 8.19", "Ru 1.49 2.00 8.19", "Al 2.98 6.72 8.50", "Al 0.00 6.71 8.51", "Ru 4.48 11.40 8.77", "Ru 1.49 11.40 8.77", "Al 2.98 3.73 9.32", "Al 0.00 3.76 9.32", "Ru 4.47 8.46 9.73", "Ru 1.50 8.46 9.73", "Al 0.00 0.88 9.93", "Al 2.98 0.88 9.93", "Ru 4.46 5.70 10.33", "Ru 1.50 5.70 10.33", "Al 2.98 10.35 10.45", "Al 0.00 10.34 10.47", "Ru 4.48 2.56 11.26", "Ru 1.49 2.56 11.26", "Ru 1.49 12.04 11.70", "Ru 4.48 12.04 11.70", "Ru 0.00 7.50 11.71", "Al 2.98 7.49 11.72", "Al 0.00 4.47 11.86", "Al 2.98 4.44 11.87", "Al 0.00 10.58 13.08", "Al 2.98 10.59 13.09", "Al 2.98 1.28 13.23", "Al 0.00 1.27 13.24", "Ru 1.51 5.90 13.25", "Ru 4.46 5.90 13.25", "Ru 1.49 8.69 13.71", "Ru 4.47 8.69 13.71", "Al 0.00 4.19 14.47", "Al 2.98 4.16 14.49", "Ru 1.49 11.80 14.63", "Ru 4.47 11.80 14.63", "Al 0.00 7.02 15.03", "Al 2.98 7.02 15.05", "Ru 1.48 2.28 15.19", "Ru 4.48 2.28 15.19", "Al 0.00 9.88 15.64", "Al 2.98 9.90 15.67", "Ru 1.49 5.24 16.17", "Ru 4.47 5.24 16.17", "Al 0.00 0.54 16.43", "Al 2.98 0.54 16.44", "Ru 1.49 8.14 16.78", "Ru 4.48 8.14 16.78", "Al 0.00 3.38 17.12", "Al 2.98 3.37 17.12", "Ru 1.49 10.99 17.46", "Ru 4.48 10.99 17.46", "Al 2.98 6.37 17.94", "Al 0.00 6.37 17.94", "Ru 1.49 1.62 18.21", "Ru 4.48 1.62 18.21", "Al 2.98 9.22 18.60", "Al 0.00 9.21 18.60", "Ru 1.49 4.51 18.95", "Ru 4.48 4.51 18.95", "Al 2.98 12.06 19.25", "Al 0.00 12.07 19.25", "Ru 1.50 7.43 19.74", "Ru 4.47 7.43 19.74", "Al 2.98 2.73 20.01", "Al 0.00 2.75 20.04", "Ru 1.49 10.30 20.42", "Ru 4.48 10.30 20.42", "Al 2.98 5.58 20.73", "Al 0.00 5.59 20.74", "Ru 1.49 0.90 21.00", "Ru 4.48 0.90 21.00", "Al 2.98 8.57 21.55", "Al 0.00 8.54 21.55", "Ru 1.50 3.84 21.96", "Ru 4.47 3.84 21.96", "Al 0.00 11.42 22.16", "Al 2.98 11.41 22.16", "Ru 1.50 6.60 22.56", "Ru 4.46 6.60 22.56", "Al 2.98 1.95 22.68", "Al 0.00 1.96 22.70", "Ru 1.49 9.74 23.49", "Ru 4.48 9.74 23.49", "Ru 4.48 0.26 23.93", "Ru 1.49 0.26 23.93", "Ru 0.00 4.80 23.94", "Al 2.98 4.81 23.95", "Al 0.00 7.83 24.09", "Al 2.98 7.86 24.10"]}, "notes_on_the_results": {"doubts": ["Few or none of the search's random starts led straight to this form, so a lower one may well exist.", "In r²SCAN, PBEsol and RPBE the bicrystal is spin-polarised.", "In r²SCAN, PBEsol and RPBE the cleaved cell is spin-polarised."]}, "run_times": ["search for the boundary's low forms, on the learned potential NEP89 (in LAMMPS) and the learned potential PET-MAD, 4 runs: 741 to 1,009 s each on 16 vCPUs (AMD EPYC).", "r²SCAN relaxation of the bulk, in our DFT code (2 atoms): 21 s on 16 vCPUs (AMD EPYC).", "r²SCAN relaxation of one form of the boundary, with single points of it and of the perfect crystal, in our DFT code, 9 runs (68 to 132 atoms): 185 to 598 s each on 32 vCPUs (AMD EPYC).", "r²SCAN relaxation of one form of the boundary, with single points of it and of the perfect crystal, in our DFT code, 3 runs (68 atoms): 124 to 200 s each on 16 vCPUs (AMD EPYC).", "r²SCAN single points of the bicrystal and the perfect crystal, in our DFT code, 4 runs (132 atoms): 1,345 to 1,499 s each on 32 vCPUs (AMD EPYC).", "search for the weakest cut, on the learned potential PET-MAD, 2 runs (132 atoms): 77 to 86 s each on 16 vCPUs (AMD EPYC).", "r²SCAN relaxation and single point of the cleaved cell, in our DFT code, 4 runs (132 atoms): 1,286 to 6,964 s each on 32 vCPUs (AMD EPYC).", "r²SCAN relaxation and single point of the cleaved cell, in our DFT code, 2 runs (40 to 132 atoms): 40 to 126 s each on one H100.", "PBEsol relaxation of the bulk, in our DFT code (2 atoms): 11 s on 16 vCPUs (AMD EPYC).", "PBEsol single points of the bicrystal and the perfect crystal, in our DFT code (132 atoms): 438 s on 32 vCPUs (AMD EPYC).", "PBEsol single point of the cleaved cell, in our DFT code (132 atoms): 92 s on one H100.", "RPBE relaxation of the bulk, in our DFT code (2 atoms): 16 s on 16 vCPUs (AMD EPYC).", "RPBE single points of the bicrystal and the perfect crystal, in our DFT code (132 atoms): 539 s on 32 vCPUs (AMD EPYC).", "RPBE single point of the cleaved cell, in our DFT code (132 atoms): 107 s on one H100.", "search for the perfect crystal's weakest flat cut, on the learned potential PET-MAD (40 atoms): 29 s on 8 vCPUs (AMD EPYC)."]}